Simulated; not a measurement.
{"formula": "FrRbSe2", "space_group": "P-62m", "property": "orbital make-up of the electronic states", "method": {"name": "r²SCAN+rVV10, with Löwdin's projections of the states", "program": "our DFT code", "known_error": "In our tests on 61 crystals, our DFT code and VASP agreed within 0.05 eV on a centre and 1 point on a share nine times in ten, but another choice of orbitals often changes a share by 10 to 60% of itself, and typically moves a centre by 0.1 eV, or by 0.3 for an early metal's d and 0.7 for a metal's p."}, "notes": ["Our DFT code projects the states on free atoms' orbitals, made orthogonal by Löwdin's method, and our own script averages over energy, so counts and shares are approximate.", "A shell's centre is the mean energy of the middle 80% of its filled states, over all its element's atoms, and its marks are the means around their 10% and 90% points. Its count includes its share of the bonds, so a formally empty shell has one too.", "Energies are from the valence-band top, and states are counted down to −17 eV. A shell may have gaps between its marks, so its centre is a mean and needn't be a level. Weight in a distant band can pull a mark far out, and the centre too.", "The shares of the highest filled and the lowest empty state are means over any states that are degenerate with them. Those within 0.3 eV can differ, since a flatter band nearby can outweigh that state.", "The rest of the states lies in shells that aren't named, such as most elements' outer s, or in no orbital, as between the atoms. At the lowest empty state it is so large that the named shells are a poor description. Most metals' empty p shells aren't projected on, so their neighbours' counts and shares take in part of that weight.", "These states are calculated without spin–orbit coupling, which would split Rb 4p and Se 4p.", "The remaining notes are on the crystal's structure and ground state.", "Nearly all the compounds of Fr from which the hull is built are copies of like elements' compounds, so a missing competing phase is likelier than usual.", "The gap in r²SCAN+rVV10 is typically 20 to 30% too narrow, by our tests.", "With spin–orbit coupling a gap in r²SCAN+rVV10 is usually too narrow, so it needn't be nearer the real one than the gap without."], "structure": {"cell": {"a": 9.464, "c": 6.585}, "sites": [["Fr", "3f", 0.3626, 0, 0], ["Rb", "3g", 0.6904, 0, 0.5], ["Se", "2e", 0, 0, 0.1834], ["Se", "4h", "1/3", "2/3", 0.318]], "relaxed_in": "r²SCAN+rVV10", "starting_structure": "a guess, made by putting other elements into another crystal's structure, with its cell estimated from like compounds, by learned potentials and a fit to DFT's volumes"}, "values": {"filled_shells": {"Rb 4p": {"electrons_per_atom": 6.0, "centre_eV": -11.03, "lower_mark_eV": -11.2, "upper_mark_eV": -10.8}, "Se 4p": {"electrons_per_atom": 4.8, "centre_eV": -1.64, "lower_mark_eV": -4.2, "upper_mark_eV": -0.1}}, "shares_within_0.3_eV_of_the_valence_band_top_percent": {"Se 4p": 94, "the rest": 6}, "shares_within_0.3_eV_of_the_conduction_band_bottom_percent": {"Se 4p": 68, "the rest": 32}, "shares_of_the_highest_filled_state_percent": {"Se 4p": 94, "the rest": 6}, "shares_of_the_lowest_empty_state_percent": {"Se 4p": 56, "the rest": 44}}, "ground_state": {"method": "r²SCAN+rVV10", "program": "our DFT code", "energy_above_hull_meV_per_atom": 26, "magnetic_order": "none"}, "notes_on_the_results": {"notes": ["The highest energy at which Rb 4p holds most of the states is −10.85 eV, with no empty range between that and the next filled states."]}, "run_times": {"this_property": ["Our DFT code, r²SCAN+rVV10 single point with density of states (12 atoms, 36 k-points, 441-point k-mesh for the density of states): 96 s on 16 vCPUs (Intel Xeon)."]}}